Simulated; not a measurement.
{"series": "The 180° wall on (100), with the tetragonal pattern reversed and the polar layers in register, moving so that the threefold oxygens pass through the cations' plane, into the next tetrahedron along c, in crystals of the fluorite family on their own lattices", "what_changes": "the crystal", "about": "These values are gathered from the members' own records, and the series may have further members that aren't given here. A pair of members is compared in the methods that have both. The methods disagree on it if two put it in opposite orders, each by more than any stated margin, and it's otherwise too close to tell if one is within that margin. Signs are counted likewise. A percentage is null where the mean size is within the margin. Agreement between methods doesn't show that they're right.", "quantities": [{"quantity": "the wall's energy, in mJ/m²", "methods_and_checks": ["Plane-wave PAW DFT at 0 K in the DFT code. r²SCAN+rVV10, r²SCAN and PBEsol each have their own structures, and the LDA and HSE06 are single points on the first's, scaled to their own lattices. No directly measured wall energy was found to check these against."], "members": [{"member": "HfO₂", "r²SCAN+rVV10": 268.1, "r²SCAN": 290.7, "PBEsol": 262.4, "LDA": 260.6, "HSE06": 314.1}, {"member": "Hf₀.₅Zr₀.₅O₂ (ordered, in planes that alternate along a)", "r²SCAN+rVV10": 242.5, "r²SCAN": 260.9, "PBEsol": 241.3, "LDA": 243.9, "HSE06": 291.6}, {"member": "Hf₀.₅Zr₀.₅O₂ (ordered, in planes that alternate along b)", "r²SCAN+rVV10": 235.6, "r²SCAN": 258.2, "PBEsol": 236.3, "LDA": 234.1, "HSE06": 288.3}, {"member": "Hf₀.₅Zr₀.₅O₂ (ordered, in planes that alternate along c)", "r²SCAN+rVV10": 249.7, "r²SCAN": 272.9, "PBEsol": 246.4, "LDA": 244.3, "HSE06": 300.4}, {"member": "Hf₀.₇₅Zr₀.₂₅O₂ (ordered, with one Zr in each 12-atom cell)", "r²SCAN+rVV10": 250.6, "r²SCAN": 278.1, "PBEsol": 248.5, "LDA": 246.6, "HSE06": 302.1}, {"member": "ZrO₂", "r²SCAN+rVV10": 232.6, "r²SCAN": 256.4, "PBEsol": 231.2, "LDA": 231.0, "HSE06": 284.7}, {"member": "Zr₀.₇₅Hf₀.₂₅O₂ (ordered, with one Hf in each 12-atom cell)", "note": "The functionals' separate relaxations may have ended in unlike forms of the wall, so part of their spread may come from the search.", "r²SCAN+rVV10": 233.8, "r²SCAN": 264.7, "PBEsol": 233.5, "LDA": 231.5, "HSE06": 287.9}], "agreement": {"margin": 2.0, "all methods": {"on_each_member's_sign": {"agree": 7, "disagree": 0}, "on_each_pair's_order": {"agree": 15, "disagree": 2, "too_close_to_tell": 4}}, "r²SCAN against r²SCAN+rVV10": {"on_each_member's_sign": {"agree": 7, "disagree": 0}, "on_each_pair's_order": {"agree": 16, "disagree": 1, "too_close_to_tell": 4}, "mean_difference": 24.1, "mean_absolute_difference_as_percent_of_the_mean_size": 9.9, "mean_absolute_difference_in_changes_between_members_as_percent_of_their_mean_size": 31.5}, "PBEsol against r²SCAN+rVV10": {"on_each_member's_sign": {"agree": 7, "disagree": 0}, "on_each_pair's_order": {"agree": 18, "disagree": 0, "too_close_to_tell": 3}, "mean_difference": -1.9, "mean_absolute_difference_as_percent_of_the_mean_size": 0.9, "mean_absolute_difference_in_changes_between_members_as_percent_of_their_mean_size": 16.9}, "LDA against r²SCAN+rVV10": {"on_each_member's_sign": {"agree": 7, "disagree": 0}, "on_each_pair's_order": {"agree": 17, "disagree": 0, "too_close_to_tell": 4}, "mean_difference": -2.99, "mean_absolute_difference_as_percent_of_the_mean_size": 1.4, "mean_absolute_difference_in_changes_between_members_as_percent_of_their_mean_size": 23.9}, "HSE06 against r²SCAN+rVV10": {"on_each_member's_sign": {"agree": 7, "disagree": 0}, "on_each_pair's_order": {"agree": 18, "disagree": 0, "too_close_to_tell": 3}, "mean_difference": 50.9, "mean_absolute_difference_as_percent_of_the_mean_size": 20.8, "mean_absolute_difference_in_changes_between_members_as_percent_of_their_mean_size": 21.3}}}, {"quantity": "the barrier to one step of the whole wall, in mJ/m²", "methods_and_checks": ["Plane-wave PAW DFT at 0 K in the DFT code. r²SCAN+rVV10, r²SCAN and PBEsol each have their own structures, and the LDA and HSE06 are single points on the first's, scaled to their own lattices. These barriers are for a periodic cell, and none has been checked against a measurement. In AlN eight defects' effects on one changed by 100% of their mean size, on average, in a cell of twice the area."], "members": [{"member": "HfO₂", "r²SCAN+rVV10": 30.5, "r²SCAN": 28.5, "PBEsol": 32.7, "LDA": 39.4, "HSE06": 31.8}, {"member": "Hf₀.₅Zr₀.₅O₂ (ordered, in planes that alternate along a)", "r²SCAN+rVV10": 51.9, "r²SCAN": 55.1, "PBEsol": 51.0, "LDA": 54.0, "HSE06": 48.6}, {"member": "Hf₀.₅Zr₀.₅O₂ (ordered, in planes that alternate along b)", "r²SCAN+rVV10": 55.6, "r²SCAN": 54.5, "PBEsol": 51.7, "LDA": 60.5, "HSE06": 49.5}, {"member": "Hf₀.₅Zr₀.₅O₂ (ordered, in planes that alternate along c)", "r²SCAN+rVV10": 35.6, "r²SCAN": 33.4, "PBEsol": 37.0, "LDA": 44.8, "HSE06": 34.0}, {"member": "Hf₀.₇₅Zr₀.₂₅O₂ (ordered, with one Zr in each 12-atom cell)", "r²SCAN+rVV10": 50.6, "r²SCAN": 43.1, "PBEsol": 46.8, "LDA": 56.7, "HSE06": 46.1}, {"member": "ZrO₂", "r²SCAN+rVV10": 23.7, "r²SCAN": 22.0, "PBEsol": 26.9, "LDA": 31.6, "HSE06": 27.3}, {"member": "Zr₀.₇₅Hf₀.₂₅O₂ (ordered, with one Hf in each 12-atom cell)", "note": "The functionals' separate relaxations may have ended in unlike forms of the wall, so part of their spread may come from the search. In r²SCAN: The band passes a form that lies at least 8 meV below both its ends (11% of its height), which the values leave out.", "r²SCAN+rVV10": 52.7, "r²SCAN": 43.9, "PBEsol": 50.7, "LDA": 60.0, "HSE06": 48.0}], "agreement": {"margin": 2.0, "all methods": {"on_each_member's_sign": {"agree": 7, "disagree": 0}, "on_each_pair's_order": {"agree": 16, "disagree": 2, "too_close_to_tell": 3}}, "r²SCAN against r²SCAN+rVV10": {"on_each_member's_sign": {"agree": 7, "disagree": 0}, "on_each_pair's_order": {"agree": 17, "disagree": 0, "too_close_to_tell": 4}, "mean_difference": -2.87, "mean_absolute_difference_as_percent_of_the_mean_size": 8.8, "mean_absolute_difference_in_changes_between_members_as_percent_of_their_mean_size": 31.5}, "PBEsol against r²SCAN+rVV10": {"on_each_member's_sign": {"agree": 7, "disagree": 0}, "on_each_pair's_order": {"agree": 17, "disagree": 0, "too_close_to_tell": 4}, "mean_difference": -0.543, "mean_absolute_difference_as_percent_of_the_mean_size": 5.8, "mean_absolute_difference_in_changes_between_members_as_percent_of_their_mean_size": 23.5}, "LDA against r²SCAN+rVV10": {"on_each_member's_sign": {"agree": 7, "disagree": 0}, "on_each_pair's_order": {"agree": 18, "disagree": 0, "too_close_to_tell": 3}, "mean_difference": 6.63, "mean_absolute_difference_as_percent_of_the_mean_size": 15.4, "mean_absolute_difference_in_changes_between_members_as_percent_of_their_mean_size": 19.9}, "HSE06 against r²SCAN+rVV10": {"on_each_member's_sign": {"agree": 7, "disagree": 0}, "on_each_pair's_order": {"agree": 16, "disagree": 0, "too_close_to_tell": 5}, "mean_difference": -2.19, "mean_absolute_difference_as_percent_of_the_mean_size": 8.3, "mean_absolute_difference_in_changes_between_members_as_percent_of_their_mean_size": 28.1}}}]}